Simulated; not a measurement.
{"material": "Pm-3m MgAg(110) on R-3m YOF(0001)", "family": "metals on semiconductors and insulators", "design": {"substrate": "YOF", "film": "MgAg", "fit": 1}, "method": "One abrupt interface between two stoichiometric slabs in vacuum, at 0 K, with the film strained to the substrate. Indices are on the axes of each space group's standard setting. Each crystal was relaxed beforehand in r²SCAN+rVV10 in VASP. The learned potential PET-MAD ranked its faces and endings, and with D3 chose the arrangement, and but for magnetic metals and some other magnets set the film's thinning and inner displacements and each slab's far face, which DFT holds as they are. r²SCAN+rVV10 in our DFT code (PAW, 480 eV, dipole correction) relaxed up to 6 Å on each side of the interface, and the same atoms of each slab alone, for up to three pairs of endings. The values are those of the pair with the highest work of separation less the cost of its two cuts, which is the potential's less what the bare slabs gain in DFT. Band edges are those of the unstrained bulk crystals in HSE06, plus any spin–orbit shift from r²SCAN in VASP, lined up by the atoms' potentials in each slab's middle, and followed to the interface along any field there.", "check_against_measurements": {"summary": "The barriers were compared with published measurements on 249 pairs, whatever face was measured and with a pair's two barriers related by its measured gap, and were 0.45 eV off for electrons and 0.53 for holes (root mean square), with the largest misses on wide gaps. Their differences between two substrates under one metal beat predicting none, though for electrons only narrowly without the gaps of over 5 eV, but those between two metals on one substrate didn't: they were 0.44 eV off against 0.38, though 70% of those measured at 0.2 eV or more had the right sign. The works were compared with those of 62 pairs, mostly from liquid drops on ceramics or glass and then raised by 28% (the median by which the solid metals' calculated surface energies exceed their liquids' measured surface tensions), and were 0.76 J/m² too high on average, most of all on nitrides, SiC and diamond, and their differences were worse than predicting none (1.04 against 0.54 J/m²). The dipole is unchecked. Where two metals' barriers were calculated to differ by 0.65 eV or more, the measured difference was typically a third of that, so a ranking of metals is the calculation's, and may not hold in real contacts. The 25 electron barriers that were calculated at 0.6 eV or less, with 1.5 eV or more for holes, were 0.5 eV too low on average. About a fifth of the library was added after this comparison: most of its magnets, ordered alloys and semimetals, every crystal of over 24 atoms, and those with Pr, Nd or a noble gas. Eleven electron barriers with those metals, seven of them Cr's, were then 0.77 eV off, or 0.43 without Cr on BN, which was 2.2 eV too low. Three more were stopped unfinished.", "properties": {"electron barrier": {"bar": "missed, with an error in a change of substrate of 0.63 eV, against a bar of 0.40 and 1.31 for predicting no change", "least_change_taken_as_resolved": "0.65 eV"}, "hole barrier": {"bar": "missed, with an error in a change of substrate of 0.80 eV, against a bar of 0.40 and 1.71 for predicting no change", "least_change_taken_as_resolved": "0.8 eV"}}, "failed": {"a barrier's change between two metals on one substrate": "an error of 0.44 eV, against a bar of 0.40 and 0.38 for predicting no change", "work of separation": "an error in a change of 1.04 J/m², against a bar of 0.45 and 0.54 for predicting no change"}}, "known_limit": "Against measurements of liquid metals on crystals with a gap, this method's works of separation did worse than predicting no change. They are those of ideal, clean faces, and can be many times the measured ones, above all on diamond, SiC and nitrides. Our DFT code often warns that a k-mesh, which is shifted off Γ, lacks the crystal's symmetry. For 107 bulk crystals with that warning, the HSE06 gaps were within 0.1 eV of VASP's. Its effect on the slabs is untested.", "warnings": ["Nothing tests how far the two crystals would react in time, or whether this interface could be grown. Other faces, endings or oxygen contents can give very different values."], "substrate": {"formula": "YOF", "space_group": "R-3m", "lattice_lengths_A": [3.786, 3.786, 18.832], "face": "(0001)", "cells_in_the_ending": 1, "outer_planes_before_relaxing": "F, Y at 1.0 Å, O at 1.6 Å", "on_the_relaxed_bare_face": "each element's outermost atom lies at a depth of 0.0 Å for F, 1.1 Å for Y and 1.6 Å for O", "hse06_gap_eV": 6.66, "r2scan_rvv10_gap_without_spin_orbit_coupling_eV": 5.47, "spin_orbit_coupling_included": true, "bare_ionisation_energy_eV": 7.53, "bare_electron_affinity_eV": 0.87}, "film": {"formula": "MgAg", "space_group": "Pm-3m", "lattice_lengths_A": [3.286, 3.286, 3.286], "face": "(110)", "cells_in_the_ending": 1, "outer_planes_before_relaxing": "MgAg, MgAg at 2.3 Å", "on_the_relaxed_bare_face": "each element's outermost atom lies at a depth of 0.0 Å for Mg and 0.2 Å for Ag", "note": "The lattice lengths are the unstrained crystal's, and the bare levels the strained film's.", "bare_work_function_eV": 4.17}, "fit": "4 cells of MgAg(110) on 5 of YOF(0001), with [001] along [10-10], in 62.1 Å² and 130 atoms; the film is strained by +1.8% and −0.2% in the plane and +0.0% along its normal", "values": {"electron_barrier_eV": 2.24, "hole_barrier_eV": 4.42, "work_of_separation_J_per_m2": 0.51, "shortest_distance_across_A": 2.05, "interface_dipole_eV": 1.06}, "standard_errors": {}, "definitions": {"electron_barrier_eV": "The substrate's conduction edge less the Fermi level.", "hole_barrier_eV": "The Fermi level less the substrate's valence edge.", "work_of_separation_J_per_m2": "The energy to part the interface into two relaxed slabs, with the film still strained.", "shortest_distance_across_A": "The shortest distance between an atom of the substrate and one of the film.", "interface_dipole_eV": "How far joining raises the film's levels against the substrate's, from where a common vacuum level puts them."}, "search": ["the learned potential PET-MAD, with D3's dispersion, relaxed 32 placings, and has a work of separation of 0.97 J/m² for this one", "YOF ends, before relaxing and in one cell of its face, in F, Y at 1.0 Å, O at 1.6 Å", "MgAg ends, before relaxing and in one cell of its face, in MgAg, MgAg at 2.3 Å"], "other_endings": [], "bonding": "shortest distance across 2.05 Å (Mg–F, the film's atom first); contacts within 1.17 times their covalent radii and 0.7 Å of both atoms' shortest: Mg–F 3.2 per nm² at 2.05 Å, Ag–Y 4.8 per nm² at 3.67–3.81 Å", "structure": {"cell_A": [[0.0, 6.558, 0.0], [-9.465, -3.279, 0.0], [0.0, 0.0, 43.2]], "symbols": "F Y O O Y F F Y O O Y F F Y O O Y F F Y O O Y F F Y O O Y F F Y O O Y F F Y O O Y F F Y O O Y F F Y O O Y F F Y O O Y F F Y O O Y F F Y O O Y F F Y O O Y F F Y O O Y F F Y O O Y F Mg Ag Mg Ag Mg Ag Mg Ag Mg Ag Mg Ag Mg Ag Mg Ag Mg Ag Mg Ag Mg Ag Mg Ag Mg Ag Mg Ag Mg Ag Mg Ag Mg Ag Mg Ag Mg Ag Mg Ag", "substrate_atoms": 90, "positions_from_the_learned_potential_A": [[-5.68, 1.1, 7.07], [-7.57, 2.19, 8.13], [-7.57, 0.0, 8.71], [-7.57, 2.19, 10.39], [-0.0, 0.0, 10.95], [-5.68, 1.09, 12.01], [-5.68, 3.28, 13.37], [-5.68, 1.09, 14.41], [-7.57, 2.19, 14.97], [-5.68, 1.09, 16.69], [-7.57, 2.19, 17.24], [-7.57, 0.0, 18.29], [-7.58, 2.19, 19.7], [-0.01, 0.01, 20.69], [-5.68, 1.08, 21.24], [-5.68, 3.22, 22.99], [-5.68, 1.06, 23.48], [-7.62, 2.21, 24.75], [-1.89, 1.1, 7.07], [-3.79, 2.19, 8.13], [-3.78, 0.0, 8.71], [-3.79, 2.19, 10.39], [-5.68, 3.28, 10.95], [-1.89, 1.09, 12.01], [-1.89, 3.28, 13.37], [-1.89, 1.09, 14.41], [-3.79, 2.19, 14.97], [-1.89, 1.09, 16.69], [-3.79, 2.19, 17.24], [-3.79, 0.0, 18.29], [-3.77, 2.19, 19.7], [-5.68, 3.26, 20.66], [-1.88, 1.12, 21.29], [-1.84, 3.28, 23.1], [-1.94, 1.08, 23.52], [-3.72, 2.21, 24.75], [-3.78, 4.38, 7.07], [-5.68, -1.09, 8.13], [-5.68, 3.28, 8.71], [-5.68, -1.09, 10.39], [-7.57, 0.0, 10.95], [-3.79, 4.37, 12.01], [-3.79, -0.0, 13.37], [-3.79, 4.37, 14.41], [-5.68, -1.09, 14.97], [-3.79, 4.37, 16.69], [-5.68, -1.09, 17.24], [-5.68, 3.28, 18.29], [-5.68, -1.11, 19.71], [-7.57, 0.01, 20.66], [-3.77, 4.36, 21.28], [-3.78, 0.03, 22.94], [-3.83, 4.37, 23.48], [-5.68, -1.11, 24.47], [-7.57, -2.18, 7.07], [-9.46, -1.09, 8.13], [-9.46, 3.28, 8.71], [-9.46, -1.09, 10.39], [-1.89, 3.28, 10.95], [-7.57, -2.19, 12.01], [-7.57, -0.0, 13.37], [-7.57, -2.19, 14.41], [-9.47, -1.09, 14.97], [-7.57, -2.19, 16.69], [-9.47, -1.09, 17.24], [-9.47, -3.28, 18.29], [-9.46, -1.08, 19.7], [-1.88, 3.29, 20.69], [-7.58, -2.2, 21.28], [-7.57, 0.03, 22.94], [-7.53, -2.18, 23.48], [-8.92, -0.98, 24.93], [-9.46, 1.1, 7.07], [-1.89, 5.46, 8.13], [-1.89, 3.28, 8.71], [-1.89, 5.47, 10.39], [-3.79, 0.0, 10.95], [-9.47, 1.09, 12.01], [-0.0, 6.56, 13.37], [-9.47, 1.09, 14.41], [-1.89, 5.46, 14.97], [-0.0, 4.37, 16.69], [-1.89, 5.46, 17.24], [-1.89, 3.28, 18.29], [-1.89, 5.47, 19.7], [-3.78, 0.01, 20.66], [-0.01, 4.4, 21.3], [-0.04, 0.01, 23.1], [-9.42, 1.08, 23.52], [-2.41, 5.57, 24.92], [-8.04, -0.87, 36.13], [-5.67, 4.04, 35.94], [-5.67, -0.87, 33.72], [-8.04, -2.51, 33.79], [-8.04, -0.87, 31.46], [-5.67, 4.04, 31.46], [-5.66, -0.89, 29.28], [-8.03, -2.5, 29.04], [-8.12, -0.85, 26.76], [-5.66, 4.16, 27.04], [-3.31, -0.87, 36.13], [-0.94, 4.04, 35.94], [-0.94, 5.68, 33.72], [-3.3, 4.04, 33.79], [-3.3, -0.87, 31.46], [-0.94, 4.04, 31.46], [-0.92, 5.69, 29.25], [-3.29, 4.05, 29.03], [-3.2, -0.85, 26.76], [-0.92, 4.06, 27.1], [-8.04, 2.4, 36.13], [-5.67, 0.77, 35.94], [-5.67, 2.4, 33.72], [-8.04, 0.77, 33.79], [-8.04, 2.41, 31.46], [-5.67, 0.77, 31.46], [-5.66, 2.42, 29.17], [-8.02, 0.76, 29.07], [-7.95, 2.38, 26.74], [-5.66, 0.65, 27.09], [-3.31, 2.4, 36.13], [-0.94, 0.77, 35.94], [-0.94, 2.4, 33.72], [-3.3, 0.77, 33.79], [-3.3, 2.41, 31.46], [-0.94, 0.77, 31.46], [-0.94, 2.41, 29.24], [-3.3, 0.77, 29.07], [-3.37, 2.39, 26.74], [-0.93, 0.77, 27.1]], "relaxed_positions_A": [[-5.68, 1.1, 7.07], [-7.57, 2.19, 8.13], [-7.57, 0.0, 8.71], [-7.57, 2.19, 10.39], [-0.0, 0.0, 10.95], [-5.68, 1.09, 12.01], [-5.68, 3.28, 13.37], [-5.68, 1.09, 14.41], [-7.57, 2.19, 14.97], [-5.68, 1.09, 16.69], [-7.57, 2.19, 17.24], [-7.57, 0.0, 18.29], [-7.57, 2.19, 19.66], [0.0, -0.0, 20.69], [-5.68, 1.08, 21.25], [-5.68, 3.21, 22.98], [-5.68, 1.06, 23.54], [-7.72, 2.25, 24.74], [-1.89, 1.1, 7.07], [-3.79, 2.19, 8.13], [-3.78, 0.0, 8.71], [-3.79, 2.19, 10.39], [-5.68, 3.28, 10.95], [-1.89, 1.09, 12.01], [-1.89, 3.28, 13.37], [-1.89, 1.09, 14.41], [-3.79, 2.19, 14.97], [-1.89, 1.09, 16.69], [-3.79, 2.19, 17.24], [-3.79, 0.0, 18.29], [-3.79, 2.19, 19.66], [-5.68, 3.27, 20.71], [-1.88, 1.09, 21.25], [-1.91, 3.25, 22.94], [-1.85, 1.08, 23.52], [-3.67, 2.25, 24.73], [-3.78, 4.38, 7.07], [-5.68, -1.09, 8.13], [-5.68, 3.28, 8.71], [-5.68, -1.09, 10.39], [-7.57, 0.0, 10.95], [-3.79, 4.37, 12.01], [-3.79, 0.0, 13.37], [-3.79, 4.37, 14.41], [-5.68, -1.09, 14.97], [-3.79, 4.37, 16.69], [-5.68, -1.09, 17.24], [-5.68, 3.28, 18.29], [-5.68, -1.1, 19.64], [-7.57, 0.01, 20.7], [-3.8, 4.38, 21.27], [-3.78, 0.06, 22.96], [-3.8, 4.39, 23.5], [-5.68, -1.12, 24.38], [-7.57, -2.18, 7.07], [-9.46, -1.09, 8.13], [-9.46, 3.28, 8.71], [-9.46, -1.09, 10.39], [-1.89, 3.28, 10.95], [-7.57, -2.19, 12.01], [-7.57, 0.0, 13.37], [-7.57, -2.19, 14.41], [-9.47, -1.09, 14.97], [-7.57, -2.19, 16.69], [-9.47, -1.09, 17.24], [-9.47, -3.28, 18.29], [-9.46, -1.1, 19.65], [-1.89, 3.27, 20.69], [-7.55, -2.17, 21.27], [-7.58, 0.06, 22.95], [-7.56, -2.17, 23.5], [-9.38, -1.09, 24.52], [-9.46, 1.1, 7.07], [-1.89, 5.46, 8.13], [-1.89, 3.28, 8.71], [-1.89, 5.47, 10.39], [-3.79, 0.0, 10.95], [-9.47, 1.09, 12.01], [0.0, 6.56, 13.37], [-9.47, 1.09, 14.41], [-1.89, 5.46, 14.97], [0.0, 4.37, 16.69], [-1.89, 5.46, 17.24], [-1.89, 3.28, 18.29], [-1.9, 5.46, 19.65], [-3.79, 0.01, 20.7], [-0.02, 4.37, 21.25], [0.02, -0.02, 22.94], [-9.51, 1.09, 23.52], [-1.96, 5.46, 24.48], [-8.09, -0.92, 36.36], [-5.73, 4.0, 36.18], [-5.72, -0.92, 33.96], [-8.09, -2.56, 34.03], [-8.09, -0.92, 31.69], [-5.72, 4.0, 31.69], [-5.73, -0.93, 29.44], [-8.1, -2.6, 29.26], [-8.17, -0.9, 27.02], [-5.73, 4.12, 27.15], [-3.36, -0.92, 36.36], [-1.0, 4.0, 36.18], [-0.99, 5.64, 33.96], [-3.36, 4.0, 34.03], [-3.36, -0.92, 31.69], [-0.99, 4.0, 31.69], [-1.0, 5.64, 29.41], [-3.36, 3.95, 29.28], [-3.31, -0.9, 27.05], [-0.99, 4.02, 27.19], [-8.09, 2.36, 36.36], [-5.73, 0.72, 36.18], [-5.72, 2.36, 33.96], [-8.09, 0.72, 34.03], [-8.09, 2.36, 31.69], [-5.72, 0.72, 31.69], [-5.73, 2.37, 29.33], [-8.08, 0.76, 29.3], [-7.99, 2.34, 26.76], [-5.73, 0.61, 27.18], [-3.36, 2.36, 36.36], [-1.0, 0.72, 36.18], [-0.99, 2.36, 33.96], [-3.36, 0.72, 34.03], [-3.36, 2.36, 31.69], [-0.99, 0.72, 31.69], [-0.98, 2.36, 29.4], [-3.37, 0.77, 29.31], [-3.45, 2.34, 26.77], [-1.0, 0.71, 27.2]], "largest_force_eV_per_A": 0.038}, "run_times": ["structure search with the learned potential PET-MAD and D3 (130 atoms): 205 s on 16 vCPUs (AMD EPYC).", "r²SCAN+rVV10 potentials and edges of a bulk crystal in our DFT code (6 atoms): 11 s on 16 vCPUs (AMD EPYC).", "HSE06 band edges of a bulk crystal in our DFT code (6 atoms): 9 s on 16 vCPUs (AMD EPYC).", "r²SCAN+rVV10 relaxation of a slab in our DFT code, 3 runs (40 to 130 atoms): 34 to 1,005 s each on 16 vCPUs (AMD EPYC).", "r²SCAN+rVV10 single point of a slab in our DFT code, 3 runs (40 to 130 atoms): 74 to 346 s each on 16 vCPUs (AMD EPYC)."]}